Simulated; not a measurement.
{"formula": "RaNiH4", "space_group": "Cmcm", "property": "plasma frequency and Fermi velocity", "method": {"name": "r²SCAN", "program": "The DFT code and BoltzTraP2 26.3.1", "known_error": "In our tests on 28 metals, its plasma frequencies missed the measured ones by 13% in the median and were mostly too high, most of all in the magnets Fe and FeSn, at 1.7 and 2.6 times the measured."}, "notes": ["BoltzTraP2 interpolated the bands from 574 irreducible k-points. The sums over the Fermi surface are at 300 K, without spin–orbit coupling. The plasma frequency is Drude's, unscreened. All electrons are taken to have one mean free path λ, which isn't calculated. Correlations that make electrons heavier are left out.", "The remaining notes are on the crystal's structure and ground state.", "Nearly all the compounds of Ra from which the hull is built are copies of like elements' compounds, so a missing competing phase is likelier than usual."], "caution": "Some of these results are doubtful; see the notes after them.", "values": {"plasma_frequency_eV": 0.67, "rms_fermi_velocity_1e5_m_per_s": 2.51, "resistivity_times_mean_free_path_1e-16_ohm_m2": 298, "lowest_plasma_frequency_eV": 0.56, "highest_plasma_frequency_eV": 0.72, "resistivity_times_mean_free_path_along_best_axis_1e-16_ohm_m2": 256, "resistivity_times_mean_free_path_along_worst_axis_1e-16_ohm_m2": 403}, "structure": {"cell": {"a": 5.44, "b": 11.084, "c": 4.9}, "sites": [["Ra", "4c", 0, 0.1403, 0.25], ["Ni", "4c", 0, 0.4487, 0.25], ["H", "8f", 0, 0.4241, 0.5711], ["H", "8g", 0.25, 0.871, 0.25]], "relaxed_in": "r²SCAN", "starting_structure": "a guess, made by putting other elements into another crystal's structure, with its cell estimated from like compounds, by learned potentials and a fit to DFT's volumes"}, "ground_state": {"method": "r²SCAN", "program": "dft", "energy_above_hull_meV_per_atom": 26, "magnetic_order": "none"}, "notes_on_the_results": {"notes": ["The plasma frequency is 0.72 eV along c, 0.71 along a and 0.56 along b, with a root mean square of 0.67. On their own k-mesh, these sums have 0.033 states per eV and atom at the Fermi level.", "The resistivity times λ is 256 × 10⁻¹⁶ Ω m² along c, 272 along a and 403 along b, with a harmonic mean of 298.", "In this method it has few carriers, whose number rests on a slight overlap of the bands, so these figures are only rough."]}, "run_times": {"this_property": ["r²SCAN single point with band energies, 5 runs (12 atoms, 288 k-points): from 7 s (bands at 320 k-points) to 28 s (bands at 574 k-points) on 16 vCPUs, summing to 77 s.", "BoltzTraP2, band interpolation and Boltzmann transport, 3 runs (12 atoms, 2 bands): from 2 s (92 irreducible k-points) to 3 s (574 irreducible k-points) on 4 vCPUs (AMD EPYC), summing to 8 s.", "Together these used 21 vCPU-minutes."]}}